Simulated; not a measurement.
{"series": "Guests between the atoms in GaAlSb2 (P-4m2)", "what_changes": "the guest", "about": "These values are gathered from the members' own records, and the series may have further members that aren't given here. A pair of members is compared in the methods that have both. The methods disagree on it if two put it in opposite orders, each by more than any stated margin, and it's otherwise too close to tell if one is within that margin. Signs are counted likewise. A percentage is null where the mean size is within the margin. Agreement between methods doesn't show that they're right.", "quantities": [{"quantity": "the donor level, at which it stops being positive, in eV below the conduction-band bottom", "methods_and_checks": ["Each member is one guest atom in a supercell at one k-point, corrected for the cell's size, and usually by a larger cell in r²SCAN, which in narrow gaps has four. With VASP its structures were searched for in PBEsol and relaxed in r²SCAN, with rVV10 where that is named. The hybrids HSE06 and DD-RSH-CAM, in our DFT code, start mainly from those and from each other's, and r²SCAN's levels are set against HSE06's band edges, so the three aren't independent. Spin–orbit coupling is left out. Where an element has several sites, members may be on different ones. A value that isn't settled is left out, and the members' own records have further doubts. On 104 measured levels r²SCAN was 14% of the gap off on average, which passed our mark. It missed on 3d metals on a site and in Ge. On 105 measured levels HSE06 was 13% of the gap off on average, which passed our mark. It missed on 3d metals on a site, on interstitials and in Ge. On 98 measured levels DD-RSH-CAM was 16% of the gap off on average, which passed our mark. It missed on 3d metals on a site, on interstitials, in Ge, on single acceptors, on interstitial hydrogen and on 3d metals. The tests of the method as it's run here weren't blind: the calculation, and our rules for which values count, were refined after results on those cases had been seen, though nothing was fitted to them. In earlier blind tests against measurement, all three passed our mark on hydrogen and missed it on single donors, and r²SCAN passed it on 3d metals and missed it on single acceptors. A level in the gap is never negative, so the tally of signs says nothing here."], "members": [{"member": "H", "note": "It is (+1/−1) in each method.", "r²SCAN+rVV10": 0.61, "HSE06": 0.59, "DD-RSH-CAM": 0.69}, {"member": "Li", "note": "A hydrogen-like model gives it in each method.", "r²SCAN+rVV10": 0.01, "HSE06": 0.01, "DD-RSH-CAM": 0.01}, {"member": "B", "note": "It is (+1/−1) in each method. At a charge of +1 it has taken one Ga's site in r²SCAN+rVV10, so the atom without a site is the host's.", "r²SCAN+rVV10": 0.31, "HSE06": 0.33, "DD-RSH-CAM": 0.34}, {"member": "C", "r²SCAN+rVV10": 0.9, "HSE06": 0.98, "DD-RSH-CAM": 1.01}, {"member": "N", "note": "None was found in HSE06.", "r²SCAN+rVV10": 1.01, "DD-RSH-CAM": 1.14}, {"member": "O", "note": "None was found in each method."}, {"member": "F", "note": "It is (+1/−1) in each method.", "r²SCAN+rVV10": 1.02, "HSE06": 1.0, "DD-RSH-CAM": 1.06}, {"member": "Na", "note": "A hydrogen-like model gives it in each method.", "r²SCAN+rVV10": 0.01, "HSE06": 0.01, "DD-RSH-CAM": 0.01}, {"member": "Mg", "note": "It is (+2/0) in each method. At a charge of 0 it has taken one Ga's site in r²SCAN+rVV10, so the atom without a site is the host's.", "r²SCAN+rVV10": 0.56, "HSE06": 0.6, "DD-RSH-CAM": 0.64}, {"member": "Si", "note": "It is (+2/0) in each method. It was also given starting structures that our other runs suggested, which other members may have lacked. At a charge of +2 it has taken one Ga's site in r²SCAN+rVV10, so the atom without a site is the host's. At a charge of −2 it has taken one Sb's site in r²SCAN+rVV10, so the atom without a site is the host's.", "r²SCAN+rVV10": 0.3, "HSE06": 0.32, "DD-RSH-CAM": 0.36}, {"member": "P", "note": "It is (+1/−1) in HSE06.", "r²SCAN+rVV10": 0.7, "HSE06": 0.62, "DD-RSH-CAM": 0.71}, {"member": "Cl", "note": "It is (+1/−1) in each method.", "r²SCAN+rVV10": 0.63, "HSE06": 0.68, "DD-RSH-CAM": 0.75}, {"member": "Ar", "note": "None was found in each method."}, {"member": "K", "note": "A hydrogen-like model gives it in each method.", "r²SCAN+rVV10": 0.01, "HSE06": 0.01, "DD-RSH-CAM": 0.01}, {"member": "Mn", "note": "It is (+2/0) in each method. It has no larger supercell. It was also given starting structures that our other runs suggested, which other members may have lacked. At a charge of 0 it has taken one Ga's site in r²SCAN+rVV10, so the atom without a site is the host's.", "r²SCAN+rVV10": 0.63, "HSE06": 0.65, "DD-RSH-CAM": 0.66}, {"member": "Fe", "note": "It isn't settled in HSE06 and DD-RSH-CAM. It was also given starting structures that our other runs suggested, which other members may have lacked. At a charge of −1 it has taken one Ga's site in r²SCAN+rVV10, so the atom without a site is the host's.", "r²SCAN+rVV10": 0.28}, {"member": "Co", "note": "It is (+1/−1) in r²SCAN+rVV10. It isn't settled in HSE06 and DD-RSH-CAM. It was also given starting structures that our other runs suggested, which other members may have lacked. At a charge of −1 it has taken one Ga's site in r²SCAN+rVV10, so the atom without a site is the host's.", "r²SCAN+rVV10": 0.25}, {"member": "Ni", "note": "A spread carrier makes it less sure in DD-RSH-CAM.", "r²SCAN+rVV10": 0.95, "HSE06": 0.8, "DD-RSH-CAM": 0.05}, {"member": "Cu", "note": "It is (+1/−1) in each method. It was also given starting structures that our other runs suggested, which other members may have lacked. At a charge of −1 it has taken one Ga's site in r²SCAN+rVV10, so the atom without a site is the host's.", "r²SCAN+rVV10": 0.29, "HSE06": 0.27, "DD-RSH-CAM": 0.27}, {"member": "Zn", "note": "It is (+2/0) in r²SCAN+rVV10. It was also given starting structures that our other runs suggested, which other members may have lacked. At a charge of 0 it has taken one Ga's site in r²SCAN+rVV10, so the atom without a site is the host's.", "r²SCAN+rVV10": 1.03, "HSE06": 0.71, "DD-RSH-CAM": 0.67}, {"member": "As", "note": "It is (+1/−1) in HSE06 and DD-RSH-CAM.", "r²SCAN+rVV10": 0.63, "HSE06": 0.57, "DD-RSH-CAM": 0.65}, {"member": "Mo", "r²SCAN+rVV10": 0.61, "HSE06": 0.6, "DD-RSH-CAM": 0.62}, {"member": "Ru", "r²SCAN+rVV10": 0.87, "HSE06": 0.97, "DD-RSH-CAM": 1.15}, {"member": "Pd", "note": "None was found in HSE06. None is counted, though there may be one, in r²SCAN+rVV10 and DD-RSH-CAM."}, {"member": "Ag", "note": "It is (+1/−1) in each method. At a charge of −1 it has taken one Ga's site in r²SCAN+rVV10, so the atom without a site is the host's.", "r²SCAN+rVV10": 0.17, "HSE06": 0.17, "DD-RSH-CAM": 0.17}, {"member": "Ta", "r²SCAN+rVV10": 0.29, "HSE06": 0.27, "DD-RSH-CAM": 0.33}, {"member": "W", "r²SCAN+rVV10": 0.58, "HSE06": 0.57, "DD-RSH-CAM": 0.64}, {"member": "Pt", "note": "None is counted, though there may be one, in each method."}], "agreement": {"margin": 0.05, "all methods": {"on_each_member's_sign": {"agree": 18, "disagree": 0, "too_close_to_tell": 4}, "on_each_pair's_order": {"agree": 159, "disagree": 20, "too_close_to_tell": 52}}, "DD-RSH-CAM against r²SCAN+rVV10": {"on_each_member's_sign": {"agree": 18, "disagree": 0, "too_close_to_tell": 4}, "on_each_pair's_order": {"agree": 164, "disagree": 18, "too_close_to_tell": 49}, "mean_difference": -0.00818, "mean_absolute_difference_as_percent_of_the_mean_size": 19.6, "mean_absolute_difference_in_changes_between_members_as_percent_of_their_mean_size": 45.7}, "HSE06 against r²SCAN+rVV10": {"on_each_member's_sign": {"agree": 18, "disagree": 0, "too_close_to_tell": 3}, "on_each_pair's_order": {"agree": 164, "disagree": 5, "too_close_to_tell": 41}, "mean_difference": -0.0181, "mean_absolute_difference_as_percent_of_the_mean_size": 9.4, "mean_absolute_difference_in_changes_between_members_as_percent_of_their_mean_size": 21.8}}}, {"quantity": "the acceptor level, at which it turns negative, in eV above the valence-band top", "methods_and_checks": ["Each member is one guest atom in a supercell at one k-point, corrected for the cell's size, and usually by a larger cell in r²SCAN, which in narrow gaps has four. With VASP its structures were searched for in PBEsol and relaxed in r²SCAN, with rVV10 where that is named. The hybrids HSE06 and DD-RSH-CAM, in our DFT code, start mainly from those and from each other's, and r²SCAN's levels are set against HSE06's band edges, so the three aren't independent. Spin–orbit coupling is left out. Where an element has several sites, members may be on different ones. A value that isn't settled is left out, and the members' own records have further doubts. On 104 measured levels r²SCAN was 14% of the gap off on average, which passed our mark. It missed on 3d metals on a site and in Ge. On 105 measured levels HSE06 was 13% of the gap off on average, which passed our mark. It missed on 3d metals on a site, on interstitials and in Ge. On 98 measured levels DD-RSH-CAM was 16% of the gap off on average, which passed our mark. It missed on 3d metals on a site, on interstitials, in Ge, on single acceptors, on interstitial hydrogen and on 3d metals. The tests of the method as it's run here weren't blind: the calculation, and our rules for which values count, were refined after results on those cases had been seen, though nothing was fitted to them. In earlier blind tests against measurement, all three passed our mark on hydrogen and missed it on single donors, and r²SCAN passed it on 3d metals and missed it on single acceptors. A level in the gap is never negative, so the tally of signs says nothing here."], "members": [{"member": "H", "note": "It is (+1/−1) in each method.", "r²SCAN+rVV10": 0.48, "HSE06": 0.5, "DD-RSH-CAM": 0.47}, {"member": "Li", "note": "None was found in each method."}, {"member": "B", "note": "It is (+1/−1) in each method. At a charge of +1 it has taken one Ga's site in r²SCAN+rVV10, so the atom without a site is the host's.", "r²SCAN+rVV10": 0.78, "HSE06": 0.76, "DD-RSH-CAM": 0.82}, {"member": "C", "r²SCAN+rVV10": 0.9, "HSE06": 0.83, "DD-RSH-CAM": 0.79}, {"member": "N", "r²SCAN+rVV10": 0.63, "HSE06": 0.57, "DD-RSH-CAM": 0.58}, {"member": "O", "note": "It is (0/−2) in each method.", "r²SCAN+rVV10": 0.74, "HSE06": 0.78, "DD-RSH-CAM": 0.73}, {"member": "F", "note": "It is (+1/−1) in each method.", "r²SCAN+rVV10": 0.07, "HSE06": 0.09, "DD-RSH-CAM": 0.1}, {"member": "Na", "note": "None was found in each method."}, {"member": "Mg", "note": "None is counted, though there may be one, in each method. At a charge of 0 it has taken one Ga's site in r²SCAN+rVV10, so the atom without a site is the host's."}, {"member": "Si", "note": "It is (0/−2) in HSE06 and DD-RSH-CAM. It was also given starting structures that our other runs suggested, which other members may have lacked. At a charge of +2 it has taken one Ga's site in r²SCAN+rVV10, so the atom without a site is the host's. At a charge of −2 it has taken one Sb's site in r²SCAN+rVV10, so the atom without a site is the host's.", "r²SCAN+rVV10": 0.96, "HSE06": 1.0, "DD-RSH-CAM": 1.0}, {"member": "P", "note": "It is (+1/−1) in HSE06.", "r²SCAN+rVV10": 0.52, "HSE06": 0.48, "DD-RSH-CAM": 0.48}, {"member": "Cl", "note": "It is (+1/−1) in each method.", "r²SCAN+rVV10": 0.46, "HSE06": 0.41, "DD-RSH-CAM": 0.41}, {"member": "Ar", "note": "None was found in each method."}, {"member": "K", "note": "None was found in each method."}, {"member": "Ti", "note": "None is counted, though there may be one, in each method."}, {"member": "Cr", "note": "None is counted, though there may be one, in each method."}, {"member": "Mn", "note": "None was found in HSE06 and DD-RSH-CAM. None is counted, though there may be one, in r²SCAN+rVV10. It has no larger supercell. It was also given starting structures that our other runs suggested, which other members may have lacked. At a charge of 0 it has taken one Ga's site in r²SCAN+rVV10, so the atom without a site is the host's."}, {"member": "Fe", "note": "None is counted, though there may be one, in DD-RSH-CAM. It isn't settled in HSE06. It was also given starting structures that our other runs suggested, which other members may have lacked. At a charge of −1 it has taken one Ga's site in r²SCAN+rVV10, so the atom without a site is the host's.", "r²SCAN+rVV10": 1.01}, {"member": "Co", "note": "It is (+1/−1) in r²SCAN+rVV10. It isn't settled in HSE06 and DD-RSH-CAM. It was also given starting structures that our other runs suggested, which other members may have lacked. At a charge of −1 it has taken one Ga's site in r²SCAN+rVV10, so the atom without a site is the host's.", "r²SCAN+rVV10": 0.84}, {"member": "Ni", "note": "None was found in each method."}, {"member": "Cu", "note": "It is (+1/−1) in each method. It was also given starting structures that our other runs suggested, which other members may have lacked. At a charge of −1 it has taken one Ga's site in r²SCAN+rVV10, so the atom without a site is the host's.", "r²SCAN+rVV10": 0.81, "HSE06": 0.82, "DD-RSH-CAM": 0.89}, {"member": "Zn", "note": "None is counted, though there may be one, in each method. It was also given starting structures that our other runs suggested, which other members may have lacked. At a charge of 0 it has taken one Ga's site in r²SCAN+rVV10, so the atom without a site is the host's."}, {"member": "As", "note": "It is (+1/−1) in HSE06 and DD-RSH-CAM.", "r²SCAN+rVV10": 0.55, "HSE06": 0.53, "DD-RSH-CAM": 0.51}, {"member": "Mo", "note": "None was found in each method."}, {"member": "Ru", "note": "None was found in each method."}, {"member": "Pd", "note": "None was found in HSE06. None is counted, though there may be one, in r²SCAN+rVV10 and DD-RSH-CAM."}, {"member": "Ag", "note": "It is (+1/−1) in each method. At a charge of −1 it has taken one Ga's site in r²SCAN+rVV10, so the atom without a site is the host's.", "r²SCAN+rVV10": 0.92, "HSE06": 0.92, "DD-RSH-CAM": 0.99}, {"member": "Ta", "note": "None was found in each method."}, {"member": "W", "note": "None was found in each method."}, {"member": "Pt", "note": "None is counted, though there may be one, in each method."}], "agreement": {"margin": 0.05, "all methods": {"on_each_member's_sign": {"agree": 12, "disagree": 0}, "on_each_pair's_order": {"agree": 53, "disagree": 1, "too_close_to_tell": 12}}, "HSE06 against r²SCAN+rVV10": {"on_each_member's_sign": {"agree": 12, "disagree": 0}, "on_each_pair's_order": {"agree": 54, "disagree": 0, "too_close_to_tell": 12}, "mean_difference": -0.0108, "mean_absolute_difference_as_percent_of_the_mean_size": 5.0, "mean_absolute_difference_in_changes_between_members_as_percent_of_their_mean_size": 15.7}, "DD-RSH-CAM against r²SCAN+rVV10": {"on_each_member's_sign": {"agree": 12, "disagree": 0}, "on_each_pair's_order": {"agree": 56, "disagree": 1, "too_close_to_tell": 9}, "mean_difference": -0.00417, "mean_absolute_difference_as_percent_of_the_mean_size": 7.3, "mean_absolute_difference_in_changes_between_members_as_percent_of_their_mean_size": 23.1}}}, {"quantity": "formation energy from the elements at 0 K, with the Fermi level in mid-gap, in eV", "methods_and_checks": ["The guest comes from its element at 0 K, and any atom that it replaces returns to its own, so no compound limits their chemical potentials. The Fermi level is in the middle of HSE06's gap, and each method has its own lowest charge there. The elements have r²SCAN's structures and magnetic orders in each method, but for weak moments and moves worth under 0.05 eV, and any change that r²SCAN found in a larger supercell is added in each. Unless it's noted otherwise, the r²SCAN and rev-vdW-DF2 values are VASP's, shifted by our DFT code's difference from it on single points in r²SCAN. The HSE06 value comes from the same code and supercells as its levels, with no dispersion forces. The rev-vdW-DF2 value comes from single points in VASP on r²SCAN's structures and spins, at each charge within 0.5 eV of the lowest in r²SCAN. HSE06's and rev-vdW-DF2's formation energies haven't been checked against measurements."], "members": [{"member": "H", "r²SCAN+rVV10": 1.18, "HSE06": 1.24, "rev-vdW-DF2": 1.04}, {"member": "Li", "r²SCAN+rVV10": -0.47, "HSE06": -0.37, "rev-vdW-DF2": -0.4}, {"member": "B", "note": "At a charge of +1 it has taken one Ga's site in r²SCAN+rVV10, so the atom without a site is the host's.", "r²SCAN+rVV10": 3.53, "HSE06": 3.62, "rev-vdW-DF2": 3.07}, {"member": "C", "note": "The charge in mid-gap is 0 in r²SCAN+rVV10, 0 in HSE06, −1 in rev-vdW-DF2.", "r²SCAN+rVV10": 3.99, "HSE06": 4.33, "rev-vdW-DF2": 3.95}, {"member": "N", "r²SCAN+rVV10": 1.22, "HSE06": 1.68, "rev-vdW-DF2": 1.2}, {"member": "O", "r²SCAN+rVV10": -2.06, "HSE06": -1.76, "rev-vdW-DF2": -1.97}, {"member": "F", "r²SCAN+rVV10": -3.32, "HSE06": -3.01, "rev-vdW-DF2": -3.25}, {"member": "Na", "r²SCAN+rVV10": -0.01, "HSE06": 0.25, "rev-vdW-DF2": 0.22}, {"member": "Mg", "note": "At a charge of 0 it has taken one Ga's site in r²SCAN+rVV10, so the atom without a site is the host's.", "r²SCAN+rVV10": 0.98, "HSE06": 1.06, "rev-vdW-DF2": 0.82}, {"member": "Si", "note": "It was also given starting structures that our other runs suggested, which other members may have lacked. At a charge of +2 it has taken one Ga's site in r²SCAN+rVV10, so the atom without a site is the host's. At a charge of −2 it has taken one Sb's site in r²SCAN+rVV10, so the atom without a site is the host's.", "r²SCAN+rVV10": 2.83, "HSE06": 2.94, "rev-vdW-DF2": 2.49}, {"member": "P", "r²SCAN+rVV10": 2.32, "HSE06": 2.42, "rev-vdW-DF2": 2.1}, {"member": "Cl", "r²SCAN+rVV10": 0.38, "HSE06": 0.69, "rev-vdW-DF2": 0.28}, {"member": "Ar", "r²SCAN+rVV10": 3.07, "HSE06": 3.37, "rev-vdW-DF2": 2.93}, {"member": "K", "r²SCAN+rVV10": 1.1, "HSE06": 1.48, "rev-vdW-DF2": 1.15}, {"member": "Ti", "r²SCAN+rVV10": 0.85, "rev-vdW-DF2": 1.24}, {"member": "Cr", "r²SCAN+rVV10": 1.5, "rev-vdW-DF2": 2.05}, {"member": "Mn", "note": "HSE06's value rests on elemental Mn, and a hybrid is poorly suited to a magnetic metal. It has no larger supercell. It was also given starting structures that our other runs suggested, which other members may have lacked. At a charge of 0 it has taken one Ga's site in r²SCAN+rVV10, so the atom without a site is the host's.", "r²SCAN+rVV10": 1.36, "HSE06": 0.82, "rev-vdW-DF2": 1.77}, {"member": "Fe", "note": "It was also given starting structures that our other runs suggested, which other members may have lacked. At a charge of −1 it has taken one Ga's site in r²SCAN+rVV10, so the atom without a site is the host's.", "r²SCAN+rVV10": 2.01, "rev-vdW-DF2": 2.22}, {"member": "Co", "note": "It was also given starting structures that our other runs suggested, which other members may have lacked. At a charge of −1 it has taken one Ga's site in r²SCAN+rVV10, so the atom without a site is the host's.", "r²SCAN+rVV10": 1.64, "rev-vdW-DF2": 2.03}, {"member": "Ni", "note": "HSE06's value rests on elemental Ni, and a hybrid is poorly suited to a magnetic metal.", "r²SCAN+rVV10": 1.29, "HSE06": 1.01, "rev-vdW-DF2": 1.17}, {"member": "Cu", "note": "It was also given starting structures that our other runs suggested, which other members may have lacked. At a charge of −1 it has taken one Ga's site in r²SCAN+rVV10, so the atom without a site is the host's.", "r²SCAN+rVV10": 1.31, "HSE06": 1.13, "rev-vdW-DF2": 1.29}, {"member": "Zn", "note": "It was also given starting structures that our other runs suggested, which other members may have lacked. At a charge of 0 it has taken one Ga's site in r²SCAN+rVV10, so the atom without a site is the host's.", "r²SCAN+rVV10": 1.31, "HSE06": 1.27, "rev-vdW-DF2": 1.07}, {"member": "As", "note": "The charge in mid-gap is 0 in r²SCAN+rVV10, −1 in HSE06, −1 in rev-vdW-DF2.", "r²SCAN+rVV10": 2.44, "HSE06": 2.55, "rev-vdW-DF2": 2.26}, {"member": "Mo", "note": "HSE06's value rests on elemental Mo, and a hybrid is poorly suited to a metal with partly filled d bands.", "r²SCAN+rVV10": 2.96, "HSE06": 2.92, "rev-vdW-DF2": 3.0}, {"member": "Ru", "note": "HSE06's value rests on elemental Ru, and a hybrid is poorly suited to a metal with partly filled d bands.", "r²SCAN+rVV10": 2.11, "HSE06": 1.68, "rev-vdW-DF2": 2.4}, {"member": "Pd", "note": "HSE06's value rests on elemental Pd, and a hybrid is poorly suited to a metal with partly filled d bands.", "r²SCAN+rVV10": 0.36, "HSE06": -0.04, "rev-vdW-DF2": 0.4}, {"member": "Ag", "note": "At a charge of −1 it has taken one Ga's site in r²SCAN+rVV10, so the atom without a site is the host's.", "r²SCAN+rVV10": 1.31, "HSE06": 1.26, "rev-vdW-DF2": 1.29}, {"member": "Ta", "note": "HSE06's value rests on elemental Ta, and a hybrid is poorly suited to a metal with partly filled d bands.", "r²SCAN+rVV10": 3.2, "HSE06": 3.25, "rev-vdW-DF2": 3.34}, {"member": "W", "note": "HSE06's value rests on elemental W, and a hybrid is poorly suited to a metal with partly filled d bands.", "r²SCAN+rVV10": 4.3, "HSE06": 4.36, "rev-vdW-DF2": 4.24}, {"member": "Pt", "note": "HSE06's value rests on elemental Pt, and a hybrid is poorly suited to a metal with partly filled d bands.", "r²SCAN+rVV10": 0.76, "HSE06": 0.47, "rev-vdW-DF2": 0.85}], "agreement": {"margin": 0.1, "all methods": {"on_each_member's_sign": {"agree": 28, "disagree": 0, "too_close_to_tell": 2}, "on_each_pair's_order": {"agree": 374, "disagree": 26, "too_close_to_tell": 35}}, "rev-vdW-DF2 against r²SCAN+rVV10": {"on_each_member's_sign": {"agree": 29, "disagree": 0, "too_close_to_tell": 1}, "on_each_pair's_order": {"agree": 391, "disagree": 7, "too_close_to_tell": 37}, "mean_difference": 0.0267, "mean_absolute_difference_as_percent_of_the_mean_size": 9.6, "mean_absolute_difference_in_changes_between_members_as_percent_of_their_mean_size": 14.9}, "HSE06 against r²SCAN+rVV10": {"on_each_member's_sign": {"agree": 24, "disagree": 0, "too_close_to_tell": 2}, "on_each_pair's_order": {"agree": 288, "disagree": 13, "too_close_to_tell": 24}, "mean_difference": 0.045, "mean_absolute_difference_as_percent_of_the_mean_size": 11.5, "mean_absolute_difference_in_changes_between_members_as_percent_of_their_mean_size": 15.8}}}, {"quantity": "its charge with the Fermi level in mid-gap", "methods_and_checks": ["Each member is one guest atom in a supercell at one k-point, corrected for the cell's size, and usually by a larger cell in r²SCAN, which in narrow gaps has four. With VASP its structures were searched for in PBEsol and relaxed in r²SCAN, with rVV10 where that is named. The hybrids HSE06 and DD-RSH-CAM, in our DFT code, start mainly from those and from each other's, and r²SCAN's levels are set against HSE06's band edges, so the three aren't independent. Spin–orbit coupling is left out. Where an element has several sites, members may be on different ones. A value that isn't settled is left out, and the members' own records have further doubts. On 104 measured levels r²SCAN was 14% of the gap off on average, which passed our mark. It missed on 3d metals on a site and in Ge. On 105 measured levels HSE06 was 13% of the gap off on average, which passed our mark. It missed on 3d metals on a site, on interstitials and in Ge. On 98 measured levels DD-RSH-CAM was 16% of the gap off on average, which passed our mark. It missed on 3d metals on a site, on interstitials, in Ge, on single acceptors, on interstitial hydrogen and on 3d metals. The tests of the method as it's run here weren't blind: the calculation, and our rules for which values count, were refined after results on those cases had been seen, though nothing was fitted to them. In earlier blind tests against measurement, all three passed our mark on hydrogen and missed it on single donors, and r²SCAN passed it on 3d metals and missed it on single acceptors. In the tallies, a charge of 0 or two equal charges count as too close to tell."], "members": [{"member": "H", "r²SCAN+rVV10": -1.0, "HSE06": -1.0, "DD-RSH-CAM": -1.0}, {"member": "Li", "r²SCAN+rVV10": 1.0, "HSE06": 1.0, "DD-RSH-CAM": 1.0}, {"member": "B", "note": "At a charge of +1 it has taken one Ga's site in r²SCAN+rVV10, so the atom without a site is the host's.", "r²SCAN+rVV10": 1.0, "HSE06": 1.0, "DD-RSH-CAM": 1.0}, {"member": "C", "r²SCAN+rVV10": 0.0, "HSE06": 0.0, "DD-RSH-CAM": 0.0}, {"member": "N", "r²SCAN+rVV10": 0.0, "HSE06": 0.0, "DD-RSH-CAM": -1.0}, {"member": "O", "r²SCAN+rVV10": 0.0, "HSE06": 0.0, "DD-RSH-CAM": 0.0}, {"member": "F", "r²SCAN+rVV10": -1.0, "HSE06": -1.0, "DD-RSH-CAM": -1.0}, {"member": "Na", "r²SCAN+rVV10": 1.0, "HSE06": 1.0, "DD-RSH-CAM": 1.0}, {"member": "Mg", "note": "At a charge of 0 it has taken one Ga's site in r²SCAN+rVV10, so the atom without a site is the host's.", "r²SCAN+rVV10": 0.0, "HSE06": 0.0, "DD-RSH-CAM": 0.0}, {"member": "Si", "note": "It was also given starting structures that our other runs suggested, which other members may have lacked. At a charge of +2 it has taken one Ga's site in r²SCAN+rVV10, so the atom without a site is the host's. At a charge of −2 it has taken one Sb's site in r²SCAN+rVV10, so the atom without a site is the host's.", "r²SCAN+rVV10": 2.0, "HSE06": 2.0, "DD-RSH-CAM": 2.0}, {"member": "P", "r²SCAN+rVV10": -1.0, "HSE06": -1.0, "DD-RSH-CAM": -1.0}, {"member": "Cl", "r²SCAN+rVV10": -1.0, "HSE06": -1.0, "DD-RSH-CAM": -1.0}, {"member": "Ar", "r²SCAN+rVV10": 0.0, "HSE06": 0.0, "DD-RSH-CAM": 0.0}, {"member": "K", "r²SCAN+rVV10": 1.0, "HSE06": 1.0, "DD-RSH-CAM": 1.0}, {"member": "Ti", "r²SCAN+rVV10": 1.0}, {"member": "Cr", "r²SCAN+rVV10": 1.0}, {"member": "Mn", "note": "It has no larger supercell. It was also given starting structures that our other runs suggested, which other members may have lacked. At a charge of 0 it has taken one Ga's site in r²SCAN+rVV10, so the atom without a site is the host's.", "r²SCAN+rVV10": 0.0, "HSE06": 0.0, "DD-RSH-CAM": 0.0}, {"member": "Fe", "note": "It was also given starting structures that our other runs suggested, which other members may have lacked. At a charge of −1 it has taken one Ga's site in r²SCAN+rVV10, so the atom without a site is the host's.", "r²SCAN+rVV10": 1.0}, {"member": "Co", "note": "It was also given starting structures that our other runs suggested, which other members may have lacked. At a charge of −1 it has taken one Ga's site in r²SCAN+rVV10, so the atom without a site is the host's.", "r²SCAN+rVV10": 1.0}, {"member": "Ni", "r²SCAN+rVV10": 0.0, "HSE06": 0.0, "DD-RSH-CAM": 1.0}, {"member": "Cu", "note": "It was also given starting structures that our other runs suggested, which other members may have lacked. At a charge of −1 it has taken one Ga's site in r²SCAN+rVV10, so the atom without a site is the host's.", "r²SCAN+rVV10": 1.0, "HSE06": 1.0, "DD-RSH-CAM": 1.0}, {"member": "Zn", "note": "It was also given starting structures that our other runs suggested, which other members may have lacked. At a charge of 0 it has taken one Ga's site in r²SCAN+rVV10, so the atom without a site is the host's.", "r²SCAN+rVV10": 0.0, "HSE06": 0.0, "DD-RSH-CAM": 0.0}, {"member": "As", "r²SCAN+rVV10": 0.0, "HSE06": -1.0, "DD-RSH-CAM": -1.0}, {"member": "Mo", "r²SCAN+rVV10": 0.0, "HSE06": 0.0, "DD-RSH-CAM": 0.0}, {"member": "Ru", "r²SCAN+rVV10": 0.0, "HSE06": 0.0, "DD-RSH-CAM": 0.0}, {"member": "Pd", "r²SCAN+rVV10": 0.0, "HSE06": 0.0, "DD-RSH-CAM": 0.0}, {"member": "Ag", "note": "At a charge of −1 it has taken one Ga's site in r²SCAN+rVV10, so the atom without a site is the host's.", "r²SCAN+rVV10": 1.0, "HSE06": 1.0, "DD-RSH-CAM": 1.0}, {"member": "Ta", "r²SCAN+rVV10": 1.0, "HSE06": 1.0, "DD-RSH-CAM": 1.0}, {"member": "W", "r²SCAN+rVV10": 0.0, "HSE06": 0.0, "DD-RSH-CAM": 0.0}, {"member": "Pt", "r²SCAN+rVV10": 0.0, "HSE06": 0.0, "DD-RSH-CAM": 0.0}], "agreement": {"all methods": {"on_each_member's_sign": {"agree": 12, "disagree": 0, "too_close_to_tell": 14}, "on_each_pair's_order": {"agree": 192, "disagree": 0, "too_close_to_tell": 133}}, "HSE06 against r²SCAN+rVV10": {"on_each_member's_sign": {"agree": 12, "disagree": 0, "too_close_to_tell": 14}, "on_each_pair's_order": {"agree": 203, "disagree": 0, "too_close_to_tell": 122}, "mean_difference": -0.0385, "mean_absolute_difference_as_percent_of_the_mean_size": 7.7, "mean_absolute_difference_in_changes_between_members_as_percent_of_their_mean_size": 9.7}, "DD-RSH-CAM against r²SCAN+rVV10": {"on_each_member's_sign": {"agree": 12, "disagree": 0, "too_close_to_tell": 14}, "on_each_pair's_order": {"agree": 192, "disagree": 0, "too_close_to_tell": 133}, "mean_difference": -0.0385, "mean_absolute_difference_as_percent_of_the_mean_size": 23.1, "mean_absolute_difference_in_changes_between_members_as_percent_of_their_mean_size": 28.4}}}, {"quantity": "the distance from the guest to its nearest atom at that charge, in Å", "methods_and_checks": ["It is VASP's, in the first supercell, after a search in PBEsol, and wasn't checked against measurement. Each functional relaxes from the last one's structure, and stops once it's predicted to gain under 8 meV more (16 in r²SCAN, after its first step), so distances may be a few hundredths of an Å off its own minimum, or still the last one's."], "members": [{"member": "H", "r²SCAN+rVV10": 1.81}, {"member": "Li", "r²SCAN+rVV10": 2.7}, {"member": "B", "note": "At a charge of +1 it has taken one Ga's site in r²SCAN+rVV10, so the atom without a site is the host's.", "r²SCAN+rVV10": 2.35}, {"member": "C", "r²SCAN+rVV10": 1.93}, {"member": "N", "r²SCAN+rVV10": 1.82}, {"member": "O", "r²SCAN+rVV10": 1.69}, {"member": "F", "r²SCAN+rVV10": 1.94}, {"member": "Na", "r²SCAN+rVV10": 2.78}, {"member": "Mg", "note": "At a charge of 0 it has taken one Ga's site in r²SCAN+rVV10, so the atom without a site is the host's."}, {"member": "Si", "note": "It was also given starting structures that our other runs suggested, which other members may have lacked. At a charge of +2 it has taken one Ga's site in r²SCAN+rVV10, so the atom without a site is the host's. At a charge of −2 it has taken one Sb's site in r²SCAN+rVV10, so the atom without a site is the host's."}, {"member": "P", "r²SCAN+rVV10": 2.31}, {"member": "Cl", "r²SCAN+rVV10": 2.4}, {"member": "Ar", "r²SCAN+rVV10": 2.75}, {"member": "K", "r²SCAN+rVV10": 2.85}, {"member": "Ti", "r²SCAN+rVV10": 2.71}, {"member": "Cr", "r²SCAN+rVV10": 2.71}, {"member": "Mn", "note": "It has no larger supercell. It was also given starting structures that our other runs suggested, which other members may have lacked. At a charge of 0 it has taken one Ga's site in r²SCAN+rVV10, so the atom without a site is the host's.", "r²SCAN+rVV10": 2.56}, {"member": "Fe", "note": "It was also given starting structures that our other runs suggested, which other members may have lacked. At a charge of −1 it has taken one Ga's site in r²SCAN+rVV10, so the atom without a site is the host's.", "r²SCAN+rVV10": 2.62}, {"member": "Co", "note": "It was also given starting structures that our other runs suggested, which other members may have lacked. At a charge of −1 it has taken one Ga's site in r²SCAN+rVV10, so the atom without a site is the host's.", "r²SCAN+rVV10": 2.59}, {"member": "Ni", "r²SCAN+rVV10": 2.47}, {"member": "Cu", "note": "It was also given starting structures that our other runs suggested, which other members may have lacked. At a charge of −1 it has taken one Ga's site in r²SCAN+rVV10, so the atom without a site is the host's.", "r²SCAN+rVV10": 2.58}, {"member": "Zn", "note": "It was also given starting structures that our other runs suggested, which other members may have lacked. At a charge of 0 it has taken one Ga's site in r²SCAN+rVV10, so the atom without a site is the host's."}, {"member": "As", "r²SCAN+rVV10": 2.42}, {"member": "Mo", "r²SCAN+rVV10": 2.62}, {"member": "Ru", "r²SCAN+rVV10": 2.62}, {"member": "Pd", "r²SCAN+rVV10": 2.53}, {"member": "Ag", "note": "At a charge of −1 it has taken one Ga's site in r²SCAN+rVV10, so the atom without a site is the host's.", "r²SCAN+rVV10": 2.73}, {"member": "Ta"}, {"member": "W", "r²SCAN+rVV10": 2.61}, {"member": "Pt", "r²SCAN+rVV10": 2.51}]}]}